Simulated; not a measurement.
{"property": "energy of slip along a plane", "host": "ZnTe", "host_structure": "zinc-blende", "slip": "slip by 1/2[1 -1 0] on (1 1 1), in the glide set", "series": ["The slip by 1/2[1 -1 0] on (1 1 1), in the glide set in zinc-blende crystals", "Slip in zinc-blende ZnTe"], "definition": "It's the generalised stacking-fault energy: the excess over the perfect crystal, for each unit of area, as the crystal above a plane slips on that below. Its highest value is the unstable fault energy, and isn't a dislocation's Peierls barrier. On the straight path the atoms and the cell relax only along the normal. Its second half mirrors its first. On the free path they also relax sideways, at right angles to the vector. No atom relaxes along the vector, and the plane keeps its smallest cell, so a lower route may exist.", "method": "r²SCAN, with plane waves and PAW, in a leaning periodic cell of 12 atoms with no vacuum, and one slip plane in its 21 Å. The learned potential PET-MAD mapped 165 shifts, up to 1.5 Å to either side of the straight path. Its lowest route gave the free path's starts. The plane waves faded out smoothly about a cutoff of 360 eV, with Gaussian smearing of 0.05 eV, and energies are taken to zero width. It was relaxed on 6×6×1 (generalised) k-points, and its energy is on 11×11×1 (generalised). The DFT code's search for lower electronic states ran on each final structure, and included magnetic ones. HSE06, PBEsol and LDA repeated the highest points as single points on r²SCAN's structures, at 300, 300 and 300 eV. The structures were scaled by 0.992 for PBEsol and 0.981 for LDA, which brings the pure host to that functional's own volume. HSE06 took the coarser mesh, and its energies add r²SCAN's change from that to the finer one. There is no spin–orbit coupling, and no vibration or temperature. Neighbours are listed out to 3.23 Å, or to 1.22 times the nearest one's distance if that is more.", "known_errors": "The energy of slip hasn't been checked against measurements. Cells half as long again moved six curves' tops by 0.3% on average. A search on a wider grid, with about four times the points, found no lower unbroken path for any of 20 curves drawn at random.", "geometry_r2SCAN": {"vector_in_the_printed_cells_ang": [2.162, -3.744, 0.0], "its_length_ang": 4.324, "gap_between_the_atomic_planes_ang": 0.883}, "straight_path": {"highest_energy_mJ_per_m2": {"r2SCAN": 2024, "HSE06": 2023, "PBEsol": 2058, "LDA": 2214}, "agreement": "The methods agree on the sign. They span 191, or 9% of their mean size.", "its_share_of_the_vector": 0.5, "steepest_slope_r2SCAN_GPa": 17.15, "curve_r2SCAN": {"share_of_the_vector": [0.062, 0.125, 0.188, 0.25, 0.312, 0.375, 0.438, 0.5], "energy_mJ_per_m2": [168, 578, 1030, 1408, 1689, 1880, 1989, 2024], "restoring_stress_GPa": [11.84, 17.08, 15.69, 12.17, 8.67, 5.5, 2.64, 0.0], "expansion_along_the_normal_ang": [0.07, 0.25, 0.45, 0.63, 0.76, 0.85, 0.9, 0.92], "gap_on_the_mesh_eV": [2.08, 1.52, 0.99, 0.58, 0.31, 0.14, 0.05, 0.02], "shortest_distance_across_the_plane_ang": ["Te–Zn 2.47", "Te–Zn 2.37", "Te–Zn 2.33", "Te–Zn 2.32", "Te–Zn 2.32", "Te–Zn 2.32", "Te–Zn 2.32", "Te–Zn 2.32"]}, "at_the_highest_point_r2SCAN": {"on_the_coarser_mesh_mJ_per_m2": 2022, "nearest_inequivalent_atoms": [{"element": "Te", "height_ang": -4.46, "neighbours_ang": "1 Zn at 2.618, 3 Zn at 2.648", "bader_charge_e": -0.58}, {"element": "Zn", "height_ang": -3.58, "neighbours_ang": "1 Te at 2.598, 3 Te at 2.648", "bader_charge_e": 0.64}, {"element": "Te", "height_ang": -0.98, "neighbours_ang": "1 Zn at 2.322, 1 Zn at 2.598", "bader_charge_e": -0.59}, {"element": "Zn", "height_ang": 0.98, "neighbours_ang": "1 Te at 2.322, 1 Te at 2.544", "bader_charge_e": 0.51}, {"element": "Te", "height_ang": 3.52, "neighbours_ang": "1 Zn at 2.544, 3 Zn at 2.656", "bader_charge_e": -0.58}, {"element": "Zn", "height_ang": 4.43, "neighbours_ang": "1 Te at 2.617, 3 Te at 2.656", "bader_charge_e": 0.6}], "cell_ang": [[4.323, 0.0, 0.0], [2.162, 3.744, 0.0], [-1.081, 1.872, 22.102]], "atoms_ang": ["Zn 2.162 1.248 0.574", "Te 2.162 1.248 3.191", "Zn 4.323 2.496 4.105", "Te 4.323 2.496 6.723", "Zn 2.162 3.744 7.607", "Te 2.162 3.744 10.205", "Zn 1.081 3.120 12.164", "Te 1.081 3.120 14.708", "Zn 3.243 4.368 15.615", "Te 3.243 4.368 18.232", "Zn 3.243 1.872 19.146", "Te 3.243 1.872 21.763"]}}, "free_path": {"highest_energy_mJ_per_m2": {"r2SCAN": 616, "HSE06": 612, "PBEsol": 661, "LDA": 720}, "agreement": "The methods agree on the sign. They span 108, or 17% of their mean size.", "its_share_of_the_vector": 0.25, "curve_r2SCAN": {"share_of_the_vector": [0.062, 0.125, 0.188, 0.25, 0.312, 0.375, 0.438, 0.5, 0.562, 0.625, 0.688, 0.75, 0.812, 0.875, 0.938], "energy_mJ_per_m2": [148, 398, 562, 616, 567, 409, 166, 22.1, 166, 409, 567, 616, 562, 398, 148], "restoring_stress_GPa": [9.23, 8.16, 3.98, 0.13, -3.75, -7.88, -8.98, 0.0, 8.98, 7.88, 3.75, -0.13, -3.98, -8.16, -9.23], "expansion_along_the_normal_ang": [0.06, 0.18, 0.27, 0.3, 0.28, 0.2, 0.09, 0.03, 0.09, 0.2, 0.28, 0.3, 0.27, 0.18, 0.06], "move_to_the_side_ang": [-0.09, -0.26, -0.46, -0.65, -0.81, -1.0, -1.18, -1.23, -1.18, -1.0, -0.81, -0.65, -0.46, -0.26, -0.09], "gap_on_the_mesh_eV": [2.1, 1.71, 1.48, 1.41, 1.48, 1.71, 2.05, 2.19, 2.05, 1.71, 1.48, 1.41, 1.48, 1.71, 2.1], "shortest_distance_across_the_plane_ang": ["Te–Zn 2.51", "Te–Zn 2.48", "Te–Zn 2.49", "Te–Zn 2.50", "Te–Zn 2.49", "Te–Zn 2.48", "Te–Zn 2.51", "Te–Zn 2.65", "Te–Zn 2.51", "Te–Zn 2.48", "Te–Zn 2.49", "Te–Zn 2.50", "Te–Zn 2.49", "Te–Zn 2.48", "Te–Zn 2.51"]}, "at_the_highest_point_r2SCAN": {"on_the_coarser_mesh_mJ_per_m2": 615, "nearest_inequivalent_atoms": [{"element": "Te", "height_ang": -4.14, "neighbours_ang": "1 Zn at 2.635, 1 Zn at 2.643, 2 Zn at 2.650", "bader_charge_e": -0.6}, {"element": "Zn", "height_ang": -3.25, "neighbours_ang": "1 Te at 2.626, 1 Te at 2.643, 2 Te at 2.650", "bader_charge_e": 0.62}, {"element": "Te", "height_ang": -0.63, "neighbours_ang": "2 Zn at 2.502, 1 Zn at 2.626", "bader_charge_e": -0.64}, {"element": "Zn", "height_ang": 0.63, "neighbours_ang": "2 Te at 2.502, 1 Te at 2.601", "bader_charge_e": 0.6}, {"element": "Te", "height_ang": 3.23, "neighbours_ang": "1 Zn at 2.601, 1 Zn at 2.647, 2 Zn at 2.652", "bader_charge_e": -0.6}, {"element": "Zn", "height_ang": 4.12, "neighbours_ang": "1 Te at 2.636, 1 Te at 2.647, 2 Te at 2.652", "bader_charge_e": 0.61}], "cell_ang": [[4.323, 0.0, 0.0], [2.162, 3.744, 0.0], [-0.027, -1.263, 21.483]], "atoms_ang": ["Zn 2.188 1.263 0.380", "Te 2.188 1.263 3.015", "Zn 4.351 2.512 3.909", "Te 4.342 2.507 6.544", "Zn 4.338 0.008 7.428", "Te 4.315 -0.005 10.053", "Zn 2.154 -0.005 11.312", "Te 2.156 -0.003 13.913", "Zn 4.314 1.243 14.805", "Te 4.323 1.248 17.440", "Zn 2.162 2.496 18.334", "Te 2.161 2.496 20.969"]}}, "perfect_crystal_r2SCAN": {"space_group": "F-43m (216)", "unstrained_cell_to_which_the_indices_refer": {"a_ang": 6.114, "b_ang": 6.114, "c_ang": 6.114, "alpha": 90.0, "beta": 90.0, "gamma": 90.0}, "bulk_modulus_at_fixed_shape_and_sites_GPa": 50, "unstrained_gap_eV": 1.8, "atoms": [{"element": "Zn", "neighbours_ang": "4 Te at 2.648", "bader_charge_e": 0.61}, {"element": "Te", "neighbours_ang": "4 Zn at 2.648", "bader_charge_e": -0.61}]}, "run_times": ["r²SCAN relaxation of the perfect crystal, in the DFT code (2 atoms): 9 s on 8 vCPUs (AMD EPYC).", "a search of paths of slip on the learned potential PET-MAD (8 atoms): 25 s on 16 vCPUs (AMD EPYC).", "r²SCAN single points of the perfect crystal, in the DFT code (12 atoms): 43 s on 8 vCPUs (Intel Xeon).", "r²SCAN relaxations and single points along a slip, in the DFT code, 3 runs (12 atoms): 79 to 472 s each on 16 vCPUs (AMD EPYC, Intel Xeon).", "HSE06 single points on r²SCAN's structures, in the DFT code (12 atoms): 169 s on 16 vCPUs (Intel Xeon).", "PBEsol search for the perfect crystal's volume, in the DFT code (2 atoms): 5 s on 8 vCPUs (AMD EPYC).", "PBEsol single points on r²SCAN's structures, in the DFT code (12 atoms): 72 s on 16 vCPUs (Intel Xeon).", "LDA search for the perfect crystal's volume, in the DFT code (2 atoms): 3 s on 8 vCPUs (AMD EPYC).", "LDA single points on r²SCAN's structures, in the DFT code (12 atoms): 56 s on 16 vCPUs (Intel Xeon)."]}